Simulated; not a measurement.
{"formula": "Ca2Zn3In5", "space_group": "Ibam", "property": "Bader charges", "method": {"name": "r²SCAN, with Bader's analysis of the density", "program": "our DFT code", "known_error": "In our tests on over 100 crystals, our DFT code's and VASP's mean charges of an element differed by 0.01 e in the median, and by about 0.3 e at most, in perchlorates, where our DFT code's match a calculation with all the electrons."}, "notes": ["Sites are numbered by element in the order of the structure's list, and are given only where an element's atoms differ by 0.05 e or more.", "A Bader charge is not an oxidation state: in a salt it's usually smaller, and in an alloy it also counts how the atoms share the space.", "Our own script averages the atoms' charges, and gives any maximum of the density on a bond between two like atoms of a non-metal or metalloid to those atoms.", "Electrons between the atoms, as in an electride, count as an atom's unless the density has a maximum there."], "values": {"mean_charges_e": {"Ca": 1.41, "Zn": -0.35, "In": -0.35}, "charges_of_unlike_sites_e": {"Zn1": -0.11, "Zn2": -0.47, "In1": -0.21, "In2": -0.22, "In3": -0.56}, "mean_basin_volumes_Å3": {"Ca": 16.0, "Zn": 21.2, "In": 27.8}}, "structure": {"cell": {"a": 12.049, "b": 12.455, "c": 6.257}, "sites": [["Ca", "8j", 0.257, 0.1307, 0], ["Zn", "4a", 0, 0, 0.25], ["Zn", "8j", 0.1389, 0.3749, 0], ["In", "4b", 0.5, 0, 0.25], ["In", "8g", 0, 0.2492, 0.25], ["In", "8j", 0.1472, 0.8893, 0]], "relaxed_in": "r²SCAN", "starting_structure": "a guess, made by putting other elements into a known structure and scaling its cell"}, "ground_state": {"method": "r²SCAN", "program": "our DFT code", "energy_above_hull_meV_per_atom": 45, "magnetic_order": "none"}, "run_times": {"this_property": ["Our DFT code, r²SCAN single point with Bader charges (20 atoms, 192 k-points): 41 s on 16 vCPUs (Intel Xeon)."]}}